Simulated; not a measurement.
{"formula": "V3MoS8", "space_group": "Cm", "property": "magnetic ground state among collinear orders", "method": {"name": "r²SCAN+rVV10", "program": "dft", "known_error": "On metals of V to Ni other than oxides and halides in our tests, it told rightly whether a magnet has a net moment or is an antiferromagnet in 82 of 96, made strong magnets' net moments 14% too large on average, and gave moments to 13 of 22 that have no magnetic order. Its competing phases and elements may have used one too. Put on one zero, their energies agreed within 0.13 meV per atom in nine of ten, but about one magnetic run in fifty ended in another state."}, "notes": ["The moments are spins alone, and a site's is that within a sphere whose radius is about 0.4 of its atom's shortest bond.", "A label such as V1 counts that element's sites, in the structure's order.", "Moments that are too large can reverse the polarisation's sign, as they do in iron.", "In our tests, without rVV10, r²SCAN made most magnetic metals' net moments too large, a few by over half. A weak moment can be several times too large, and even a large one may not be real.", "Without a U, r²SCAN+rVV10 can turn an insulating sulfide or selenide with moments into a metal, as r²SCAN did GaV₄S₈ in our tests, though most such metals had no gap in HSE06 either."], "caution": "Some of these results are doubtful; see the notes after them.", "structure": {"cell": {"a": 24.151, "b": 3.174, "c": 5.515, "beta": 94.37}, "sites": [["V", "2a", 0, 0, 0], ["V", "2a", 0.2506, 0, 0.7456], ["V", "2a", 0.5001, 0, 0.5], ["Mo", "2a", 0.7506, 0, 0.2528], ["S", "2a", 0.0616, 0, 0.3535], ["S", "2a", 0.1879, 0, 0.0574], ["S", "2a", 0.3134, 0, 0.0993], ["S", "2a", 0.4388, 0, 0.8125], ["S", "2a", 0.5615, 0, 0.8537], ["S", "2a", 0.6885, 0, 0.5696], ["S", "2a", 0.8129, 0, 0.611], ["S", "2a", 0.9388, 0, 0.3129]], "relaxed_in": "r²SCAN+rVV10", "starting_structure": "a guess, made by putting other elements into another crystal's structure, and relaxing or resizing it with learned potentials"}, "values": {"magnetic_order": "ferromagnetic", "kind_of_order_is_decided_in_this_method": false, "net_moment_μB_per_formula_unit": 2.57, "magnetisation_T": 0.14, "site_moments_μB": {"V1": 0.91, "V2": 0.5, "V3": 0.91, "Mo": 0.04, "S1": -0.07, "S4": -0.06, "S5": -0.07, "S8": -0.06}, "spin_polarisation_at_fermi_level_percent": -11, "list_of_orders": [{"order": "parallel spins", "energy_meV_per_magnetic_atom": 0}, {"order": "spins opposed in none of the V1–V3 pairs at 3.18 Å, none of the V2–V3 pairs at 6.28 Å and all at 6.30 Å", "energy_meV_per_magnetic_atom": 0.6}, {"order": "spins opposed in none of the V1–V3 pairs at 3.18 Å, all of the V2–V3 pairs at 6.28 Å and none at 6.30 Å", "energy_meV_per_magnetic_atom": 0.8}]}, "ground_state": {"method": "r²SCAN+rVV10", "program": "dft", "energy_above_hull_meV_per_atom": 26}, "notes_on_the_results": {"notes": ["By their coarse meshes of k-points, the list's energies can be several meV off.", "The polarisation is averaged over about 0.1 eV, and is negative since it favours the minority spin.", "The magnetic order is undecided, since the lowest states are too close to rank with confidence. One of them has opposed spins and no net moment, and the values are for another.", "This is the lowest state found from 31 collinear starts. The list's distances and energies, per V, are from rougher runs with fewer k-points, on the structure relaxed from parallel spins. With the two compared states relaxed and with the full k-points, the best other state lies 0.7 meV per V higher. The list leaves out further states, from +2.6 up."]}}